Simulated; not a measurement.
{"subject": "Diffusion of Mo in place of Al, with one Al vacancy, along the (211) twin boundary of CuAl2 (θ phase)", "series": ["Vacancies, alone or with a guest, diffusing along the (211) twin boundary of CuAl2 (θ phase), in which the moving element changes", "Diffusion of Mo in place of Al, with one Al vacancy, along grain boundaries of CuAl2 (θ phase), in which the boundary changes"], "method": "Plane-wave PAW r²SCAN, at a cutoff of 450 eV, with no spin–orbit coupling, zero-point energy, tunnelling or entropy. The periodic cell has 144 sites and one defect, 8.4 Å from its images. Its size is fixed, as are the atoms at its second boundary, 14.1 Å away. The perfect crystal's cell has 96 sites, and meshes that are about as dense. A learned potential proposed the defect's forms and the hops between them, some of several atoms at once, within about 4.5 Å of the boundary. An optimiser of ours then relaxed on r²SCAN's forces the forms that might be lowest, and the forms and saddles of the lowest routes, aiming at 0.03 eV/Å, on 5 k-points and with a Gaussian smearing of 0.25 eV. It passed by those of the host's hops that the potential, corrected by the case's DFT results, put about 0.3 eV or more under their route's top. Hops in which atoms pass from site to site in a ring round the cell, or that take an antisite about half its width from the rest of the defect, were left out. Each relaxed hop was traced from end to end, in steps that move no atom by more than about 1 Å, so a short one may have no points but its ends and its top. No frequencies were calculated. Each energy is a single point on 27 k-points, with a search for lower electronic states, extrapolated from a smearing of 0.15 eV. There the program solves a few k-points and interpolates to the rest, and the search's trials take a coarser mesh. The other methods are such single points on r²SCAN's deciding structures, on 27 k-points, scaled to their own volume of CuAl2: PBEsol (360 eV, lengths × 1.0011) and RPBE (360 eV, lengths × 1.0199). Lengths, charges and moments are r²SCAN's. A route is a chain of hops that carries Mo on without end, at least partly along the named direction, and its migration barrier is its highest point over that defect's lowest form. A guest and its vacancy or extra atom travel together, within about half the cell's width, so routes on which they part are left out. Of the host's atoms only Al was sent from site to site, so forms and routes with antisites weren't sought, though any that turned up count. They could raise or lower the barrier. Each migration barrier counts from the lowest state in its own cell, so where the boundary binds the mover it can have a higher one than the crystal and still carry more.", "known_errors": "In random cases without a gap, a second search, twice as hard and on another potential, changed the easiest direction's value by 0.03 eV on average (2% of the mean value), and by over 0.1 eV in 4 of 32, and the other direction's by 0.02 eV on average (1% of the mean value), and by over 0.1 eV in 3 of 32. In tests, mostly of metals' grain boundaries, a new search in a cell of about twice the area changed the easiest direction's value by 0.15 eV on average (8% of the mean value), and by over 0.1 eV in 7 of 12, and the other direction's by 0.13 eV on average (6% of the mean value), and by over 0.1 eV in 3 of 11. One ordered boundary or interface at 0 K isn't a real one, which is more disordered and has many routes. ", "lab_check": "Too few measurements could be compared to pass or fail our migration barriers in conducting compounds. The mean error of r²SCAN was 1.56 eV for 3 loosely measured activation energies of guests in films of TiN (205% of their size, with all of ours too high). Such measurements disagree widely, and a film may have open gaps between its grains.", "clean_boundary": {"method": "r²SCAN", "crystal": "θ phase", "disorientation_deg": 68.16, "energy_J_m2": 0.283, "excess_volume_A": -0.0, "work_of_separation_J_m2": 2.2, "roomiest_hole_radius_A": 2.11, "roomiest_hole_radius_in_the_bulk_A": 1.85, "repeat_in_coincidence_cells": 1, "found_by": "A search of 873 trials on interatomic potentials, ranked by the learned PET-MAD, varied the grains' slide, the boundary's number of atoms and its repeat, at the crystal's composition. r²SCAN relaxed the lowest candidates, and this is the lowest of those that ended soundly, or the simplest that ties with it."}, "doubts": ["At the boundary a lone Al vacancy's lowest form has antisites in r²SCAN. Those weren't sought systematically beside the guest, so the pair may be only metastable, and its values don't compare with that vacancy's."], "in_the_perfect_crystal": [{"defect": "Mo in place of Al, with one Al vacancy", "searched": {"PET-MAD": {"starts": 122, "forms": 26, "paths": 50}, "r²SCAN": {"forms": 2, "paths": 1}}, "forms": [{"form": "A", "Mo": {"neighbours_A": {"Al": [2.78, 2.78, 2.78, 2.78, 2.87, 2.88, 3.39, 3.42], "Cu": [3.08, 3.08, 3.09, 3.09, 3.28, 3.29, 3.29, 3.29]}, "next_atom_beyond_those_A": 3.8, "Voronoi_volume_A3": 19.0, "from_the_nearest_Al_site_A": 1.18, "Bader_charge_e": -0.13, "moment_muB": 0.86}, "emptiest_Al_site_before_it_was_emptied": {"neighbours_A": {"Cu": [2.56, 2.56, 2.56, 2.56], "Al": [2.7, 2.85, 2.85, 3.07, 3.07, 3.07, 3.07, 3.19, 3.19, 3.19, 3.19]}, "next_atom_beyond_those_A": 4.24, "Voronoi_volume_A3": 15.6}, "nearest_atom_to_that_site_now_A": 1.52, "Mo_to_that_A": 1.52, "over_the_lowest_form_eV": {"r²SCAN": 0.0}}, {"form": "B", "Mo": {"neighbours_A": {"Al": [2.55, 2.83, 2.89, 2.9, 2.9, 2.9, 3.03, 3.04, 3.38, 3.38], "Cu": [2.7, 2.7, 2.72, 2.73]}, "next_atom_beyond_those_A": 4.04, "Voronoi_volume_A3": 16.3, "from_the_nearest_Al_site_A": 0.27, "Bader_charge_e": -0.53, "moment_muB": 0.0}, "emptiest_Al_site_before_it_was_emptied": {"neighbours_A": {"Cu": [2.56, 2.56, 2.56, 2.56], "Al": [2.7, 2.85, 2.85, 3.07, 3.07, 3.07, 3.07, 3.19, 3.19, 3.19, 3.19]}, "next_atom_beyond_those_A": 4.24, "Voronoi_volume_A3": 15.6}, "nearest_atom_to_that_site_now_A": 2.59, "Mo_to_that_A": 3.01, "over_the_lowest_form_eV": {"r²SCAN": 0.73}}], "main_hops": [{"hop": 1, "between_forms": ["B", "B"], "atoms_that_move_A": [["Mo", 3.18]], "Mo_at_the_top": {"neighbours_A": {"Cu": [2.49, 2.49], "Al": [2.73, 2.73, 2.73, 2.74]}, "next_atom_beyond_those_A": 3.04, "Voronoi_volume_A3": 17.3, "Bader_charge_e": -0.38, "moment_muB": 0.0}, "top_over_its_two_ends_eV": {"r²SCAN": [0.74, 0.74]}, "top_over_the_lowest_form_eV": {"r²SCAN": 1.47}}], "lowest_route_in_any_direction": {"hops_in_a_repeat": 6, "repeat_A": 4.8, "highest_hop": 1, "migration_barrier_eV": {"r²SCAN": 1.47, "PBEsol": 1.31, "RPBE": 1.21}}}], "at_the_boundary": [{"defect": "Mo in place of Al, with one Al vacancy", "searched": {"PET-MAD": {"starts": 700, "forms": 350, "paths": 384}, "r²SCAN": {"forms": 11, "paths": 2, "further_tops_looked_at": 8}}, "forms": [{"form": "A", "Mo": {"height_A": 0.65, "neighbours_A": {"Al": [2.58, 2.65, 2.7, 2.78, 2.8, 2.86, 3.06], "Cu": [2.7, 2.82, 2.9, 2.91, 2.93, 2.93, 3.0]}, "next_atom_beyond_those_A": 3.61, "Voronoi_volume_A3": 15.4, "from_the_nearest_Al_site_A": 0.64, "Bader_charge_e": -0.83, "moment_muB": 0.0}, "emptiest_Al_site_before_it_was_emptied": {"height_A": 1.32, "neighbours_A": {"Cu": [2.46, 2.49, 2.55, 2.56], "Al": [2.63, 2.86, 2.87, 3.06, 3.06, 3.07, 3.09]}, "next_atom_beyond_those_A": 3.13, "Voronoi_volume_A3": 15.5}, "nearest_atom_to_that_site_now_A": 2.25, "Mo_to_that_A": 4.62, "over_the_lowest_form_eV": {"r²SCAN": 0.0}}, {"form": "B", "Mo": {"height_A": 0.68, "neighbours_A": {"Al": [2.59, 2.63, 2.7, 2.72, 2.78, 2.85, 3.06], "Cu": [2.71, 2.82, 2.83, 2.83, 2.96, 3.0, 3.04]}, "next_atom_beyond_those_A": 3.58, "Voronoi_volume_A3": 15.2, "from_the_nearest_Al_site_A": 0.61, "Bader_charge_e": -0.91, "moment_muB": -0.0}, "emptiest_Al_site_before_it_was_emptied": {"height_A": 1.02, "neighbours_A": {"Cu": [2.45, 2.49, 2.52], "Al": [2.7, 2.73, 2.74, 2.8, 2.94, 2.98, 3.04, 3.07]}, "next_atom_beyond_those_A": 3.17, "Voronoi_volume_A3": 15.2}, "nearest_atom_to_that_site_now_A": 2.49, "Mo_to_that_A": 3.95, "over_the_lowest_form_eV": {"r²SCAN": 0.08}}, {"form": "C", "Mo": {"height_A": 1.52, "neighbours_A": {"Al": [2.6, 2.61, 2.68, 2.7, 2.74, 2.74, 2.75, 3.01], "Cu": [2.76, 2.77, 2.93, 3.26, 3.3]}, "next_atom_beyond_those_A": 3.87, "Voronoi_volume_A3": 15.2, "from_the_nearest_Al_site_A": 0.85, "Bader_charge_e": -1.62, "moment_muB": 0.0}, "emptiest_Al_site_before_it_was_emptied": {"height_A": 1.02, "neighbours_A": {"Cu": [2.45, 2.49, 2.52], "Al": [2.7, 2.73, 2.74, 2.8, 2.94, 2.98, 3.04, 3.07]}, "next_atom_beyond_those_A": 3.17, "Voronoi_volume_A3": 15.2}, "nearest_atom_to_that_site_now_A": 1.74, "Mo_to_that_A": 3.6, "host_atoms_well_off_their_sites": 1, "over_the_lowest_form_eV": {"r²SCAN": 0.74}}, {"form": "D", "Mo": {"height_A": 1.01, "neighbours_A": {"Al": [2.57, 2.6, 2.61, 2.71, 2.78, 2.81, 2.88, 2.94], "Cu": [2.59, 2.67, 2.89, 3.0]}, "next_atom_beyond_those_A": 3.8, "Voronoi_volume_A3": 14.7, "from_the_nearest_Al_site_A": 0.52, "Bader_charge_e": -1.64, "moment_muB": 0.0}, "emptiest_Al_site_before_it_was_emptied": {"height_A": 1.02, "neighbours_A": {"Cu": [2.45, 2.49, 2.52], "Al": [2.7, 2.73, 2.74, 2.8, 2.94, 2.98, 3.04, 3.07]}, "next_atom_beyond_those_A": 3.17, "Voronoi_volume_A3": 15.2}, "nearest_atom_to_that_site_now_A": 1.5, "Mo_to_that_A": 2.91, "host_atoms_well_off_their_sites": 1, "over_the_lowest_form_eV": {"r²SCAN": 0.96}}], "main_hops": [{"hop": 1, "between_forms": ["C", "D"], "atoms_that_move_A": [["Mo", 3.66], ["Al", 1.18], ["Al", 0.89]], "Mo_at_the_top": {"height_A": 1.03, "neighbours_A": {"Al": [2.58, 2.74, 2.76, 2.8, 2.81, 2.89, 3.05], "Cu": [2.61, 2.74, 2.98, 3.15]}, "next_atom_beyond_those_A": 3.68, "Voronoi_volume_A3": 17.6, "Bader_charge_e": -0.6, "moment_muB": 0.63}, "top_over_its_two_ends_eV": {"r²SCAN": [0.84, 0.62]}, "top_over_the_lowest_form_eV": {"r²SCAN": 1.58}}], "lowest_route_along_[01-1]": {"hops_in_a_repeat": 7, "repeat_A": {"[01-1]": 0.84, "normal to [01-1]": 4.8}, "highest_hop": 1, "migration_barrier_eV": {"r²SCAN": 1.58, "PBEsol": 1.5, "RPBE": 1.38}}, "lowest_route_along_the_normal_to_[01-1]": {"hops_in_a_repeat": 7, "repeat_A": {"[01-1]": 0.84, "normal to [01-1]": 4.8}, "highest_hop": 1, "migration_barrier_eV": {"r²SCAN": 1.58, "PBEsol": 1.5, "RPBE": 1.38}}}], "result": {"in the perfect crystal": {"migration_barrier_eV": {"r²SCAN": 1.47, "PBEsol": 1.31, "RPBE": 1.21}}, "along [01-1]": {"migration_barrier_eV": {"r²SCAN": 1.58, "PBEsol": 1.5, "RPBE": 1.38}}, "along the normal to [01-1]": {"migration_barrier_eV": {"r²SCAN": 1.58, "PBEsol": 1.5, "RPBE": 1.38}}, "segregation_energy_eV_negative_if_bound": {"r²SCAN": -0.78, "PBEsol": -0.84, "RPBE": -0.84}, "easiest_top_over_the_lowest_state_in_the_perfect_crystal_eV": {"r²SCAN": 0.8, "PBEsol": 0.67, "RPBE": 0.54}, "easiest_direction_less_the_perfect_crystal_eV": {"r²SCAN": 0.11, "PBEsol": 0.2, "RPBE": 0.18}, "agreement": "The methods agree on the sign. In r²SCAN, PBEsol and RPBE the migration barrier is higher along the boundary. They span 0.09 eV, or 45% of the largest.", "with_the_segregation_energy_counted": {"about": "That difference plus the segregation energy is the change in the activation energy of the flux that this defect carries, while it's dilute and in equilibrium with the perfect crystal. A strongly bound one soon fills its sites, and then gains less. Another defect may carry more.", "easiest_direction_less_the_perfect_crystal_eV": {"r²SCAN": -0.67, "PBEsol": -0.64, "RPBE": -0.66}, "agreement": "The methods agree on the sign. In r²SCAN, PBEsol and RPBE that flux has a lower activation energy along the boundary. They span 0.03 eV, or 4% of the largest."}, "log10_rates": {"about": "The common logarithm of (kT/h) exp(−E/kT), per second, with that migration barrier as E. The prefactor is assumed, and entropies and correlation are left out, so it may be off by a few powers of ten. It's for a defect that is already there.", "at_100_C": {"easiest direction": {"r²SCAN": -8.4, "PBEsol": -7.4, "RPBE": -5.7, "spread": 2.7}, "perfect crystal": {"r²SCAN": -7.0, "PBEsol": -4.8, "RPBE": -3.5, "spread": 3.5}}, "at_400_C": {"easiest direction": {"r²SCAN": 1.3, "PBEsol": 1.9, "RPBE": 2.8, "spread": 1.5}, "perfect crystal": {"r²SCAN": 2.1, "PBEsol": 3.3, "RPBE": 4.1, "spread": 2.0}}}}, "structures": {"of": "Mo in place of Al, with one Al vacancy, at the boundary, relaxed in r²SCAN", "cell_A": [[6.8402, -4.8015, 0.0], [1.689, 9.603, 0.0], [0.0, 0.0, 28.1067]], "boundary_at_z_A": 14.05, "symbols": "Cu Cu Cu Cu Cu Cu Cu Cu Al Al Al Al Al Al Al Al Al Al Al Al Al Al Al Al Cu Cu Cu Cu Cu Cu Cu Cu Cu Cu Cu Cu Cu Cu Cu Cu Cu Cu Cu Cu Cu Cu Cu Cu Cu Cu Cu Cu Cu Cu Cu Cu Cu Cu Cu Cu Cu Cu Cu Cu Al Al Al Al Al Al Al Al Al Al Al Al Al Al Al Al Al Al Al Al Al Al Al Al Al Al Al Al Al Al Al Al Al Al Al Al Al Al Al Al Al Al Al Al Al Al Al Al Al Al Al Al Al Al Al Al Al Al Al Al Al Al Al Al Al Al Al Al Al Al Al Al Al Al Al Al Al Al Mo", "lowest_form_A": [[1.46, 2.08, 0.71], [7.63, 3.55, 1.82], [1.59, 2.34, 26.37], [3.09, 0.71, 27.65], [2.31, 6.88, 0.71], [8.48, 8.35, 1.82], [2.43, 7.14, 26.37], [3.93, 5.51, 27.65], [5.3, 4.05, 1.02], [6.82, 1.18, 1.32], [2.38, 4.43, 1.5], [3.8, 1.88, 1.7], [5.43, 0.67, 26.75], [0.71, 0.08, 27.03], [3.82, 3.08, 27.09], [7.02, 2.82, 27.39], [6.14, 8.85, 1.02], [7.67, 5.98, 1.32], [3.22, 9.23, 1.5], [4.64, 6.68, 1.7], [6.27, 5.47, 26.75], [1.55, 4.88, 27.03], [4.67, 7.88, 27.09], [7.87, 7.62, 27.39], [5.33, 0.3, 3.06], [3.81, 1.77, 4.24], [2.31, 3.23, 5.4], [8.5, 4.72, 6.58], [6.18, 1.42, 7.73], [4.67, 2.88, 8.9], [3.19, 4.34, 10.1], [0.9, 1.07, 11.23], [6.94, 2.49, 12.35], [5.46, 4.04, 13.61], [6.96, 2.51, 14.78], [0.85, 1.1, 15.83], [3.18, 4.44, 17.13], [4.68, 2.98, 18.32], [6.22, 1.52, 19.45], [0.03, 0.06, 20.62], [2.37, 3.39, 21.79], [3.89, 1.94, 22.96], [5.38, 0.51, 24.17], [7.74, 3.88, 25.31], [6.17, 5.1, 3.06], [4.66, 6.57, 4.24], [3.15, 8.04, 5.41], [9.35, 9.53, 6.55], [7.02, 6.18, 7.76], [5.52, 7.66, 8.91], [4.03, 9.11, 10.08], [1.66, 5.78, 11.23], [7.89, 7.38, 12.32], [6.29, 8.88, 13.61], [7.82, 7.36, 14.75], [1.66, 5.82, 15.86], [4.01, 9.2, 17.14], [5.55, 7.78, 18.33], [7.06, 6.32, 19.47], [0.87, 4.85, 20.62], [3.22, 8.2, 21.79], [4.74, 6.75, 22.97], [6.23, 5.31, 24.17], [8.59, 8.68, 25.31], [1.46, 2.06, 3.27], [3.86, 4.24, 3.68], [6.16, 2.62, 3.71], [8.48, 4.72, 4.02], [5.31, 0.25, 5.63], [7.66, 2.4, 5.94], [2.32, 0.77, 6.06], [4.67, 2.93, 6.35], [2.32, 3.2, 7.96], [3.84, 0.54, 8.28], [7.06, 3.72, 8.47], [0.85, 1.05, 8.71], [6.16, 1.34, 10.27], [0.84, 3.49, 10.52], [3.21, 1.85, 10.7], [5.52, 4.04, 11.07], [3.13, 4.17, 12.64], [3.9, 5.59, 25.1], [4.66, 1.71, 13.06], [1.53, 2.1, 13.5], [3.24, 0.69, 15.16], [6.1, 0.18, 15.62], [4.67, 2.91, 15.79], [7.02, 2.61, 17.32], [4.62, 0.51, 17.79], [2.3, 2.15, 17.61], [-0.0, -0.03, 18.07], [3.22, 4.53, 19.68], [0.9, 2.38, 19.94], [6.21, 3.99, 20.11], [3.86, 1.84, 20.42], [6.23, 1.62, 22.01], [4.72, 4.28, 22.36], [1.55, 1.08, 22.41], [7.72, 3.76, 22.76], [2.4, 3.48, 24.32], [7.73, 1.4, 24.6], [5.36, 2.99, 24.81], [3.06, 0.79, 25.09], [2.31, 6.87, 3.27], [4.7, 9.04, 3.68], [7.01, 7.42, 3.72], [9.33, 9.52, 4.0], [6.16, 5.05, 5.62], [8.5, 7.19, 5.93], [3.18, 5.57, 6.07], [5.51, 7.72, 6.36], [3.16, 7.98, 7.98], [4.66, 5.35, 8.3], [7.84, 8.54, 8.34], [1.68, 5.86, 8.69], [7.06, 6.14, 10.33], [1.69, 8.37, 10.8], [4.08, 6.64, 10.8], [6.35, 8.84, 11.04], [3.99, 9.02, 12.63], [8.82, 9.59, 13.15], [5.77, 6.42, 13.08], [2.35, 6.9, 13.3], [3.99, 5.5, 15.04], [2.38, 8.27, 15.55], [6.88, 5.05, 15.53], [5.51, 7.66, 15.77], [7.88, 7.4, 17.29], [5.5, 5.31, 17.74], [3.19, 6.87, 17.77], [0.87, 4.75, 18.07], [4.06, 9.33, 19.67], [1.72, 7.17, 19.98], [7.06, 8.78, 20.12], [4.72, 6.65, 20.44], [7.08, 6.43, 22.02], [5.57, 9.08, 22.35], [2.39, 5.87, 22.4], [8.56, 8.56, 22.76], [3.25, 8.29, 24.32], [8.58, 6.2, 24.61], [6.2, 7.79, 24.82], [8.3, 4.72, 13.4]], "top_of_the_easiest_route_A": [[1.46, 2.08, 0.71], [7.63, 3.55, 1.82], [1.59, 2.34, 26.37], [3.09, 0.71, 27.65], [2.31, 6.88, 0.71], [8.48, 8.35, 1.82], [2.43, 7.14, 26.37], [3.93, 5.51, 27.65], [5.3, 4.05, 1.02], [6.82, 1.18, 1.32], [2.38, 4.43, 1.5], [3.8, 1.88, 1.7], [5.43, 0.67, 26.75], [0.71, 0.08, 27.03], [3.82, 3.08, 27.09], [7.02, 2.82, 27.39], [6.14, 8.85, 1.02], [7.67, 5.98, 1.32], [3.22, 9.23, 1.5], [4.64, 6.68, 1.7], [6.27, 5.47, 26.75], [1.55, 4.88, 27.03], [4.67, 7.88, 27.09], [7.87, 7.62, 27.39], [5.32, 0.3, 3.06], [3.79, 1.76, 4.25], [2.27, 3.22, 5.42], [8.48, 4.71, 6.56], [6.1, 1.39, 7.73], [4.61, 2.9, 8.92], [3.05, 4.3, 10.17], [0.91, 1.02, 11.29], [7.04, 2.62, 12.32], [5.62, 4.12, 13.74], [7.14, 2.59, 14.77], [0.92, 1.13, 15.86], [3.25, 4.44, 17.17], [4.79, 3.0, 18.33], [6.29, 1.53, 19.46], [0.08, 0.08, 20.6], [2.42, 3.41, 21.79], [3.92, 1.96, 22.97], [5.4, 0.52, 24.17], [7.76, 3.88, 25.31], [6.16, 5.1, 3.06], [4.64, 6.56, 4.25], [3.13, 8.02, 5.41], [9.31, 9.51, 6.57], [6.98, 6.16, 7.74], [5.47, 7.59, 8.94], [4.02, 9.07, 10.11], [1.54, 5.89, 11.13], [7.9, 7.33, 12.33], [6.43, 8.94, 13.58], [7.98, 7.43, 14.75], [1.84, 5.92, 15.77], [4.08, 9.25, 17.06], [5.61, 7.83, 18.32], [7.12, 6.36, 19.46], [0.92, 4.88, 20.63], [3.26, 8.22, 21.77], [4.77, 6.76, 22.96], [6.25, 5.32, 24.17], [8.6, 8.68, 25.31], [1.45, 2.06, 3.26], [3.83, 4.23, 3.69], [6.15, 2.62, 3.71], [8.47, 4.7, 4.0], [5.28, 0.23, 5.62], [7.63, 2.38, 5.94], [2.29, 0.75, 6.06], [4.62, 2.92, 6.36], [2.27, 3.17, 7.99], [3.78, 0.49, 8.26], [6.94, 3.71, 8.34], [0.79, 1.0, 8.72], [6.1, 1.43, 10.3], [0.72, 3.5, 10.48], [3.29, 1.73, 10.64], [5.23, 4.09, 11.28], [8.05, 4.84, 13.13], [4.81, 1.8, 13.04], [2.09, 2.65, 12.8], [3.24, 0.81, 15.01], [1.91, 3.5, 15.26], [6.21, 0.26, 15.6], [4.8, 2.87, 15.8], [7.16, 2.62, 17.31], [4.71, 0.54, 17.74], [2.41, 2.13, 17.72], [0.09, 0.0, 18.05], [3.28, 4.54, 19.69], [0.93, 2.41, 19.98], [6.27, 4.0, 20.14], [3.92, 1.86, 20.42], [6.27, 1.63, 22.02], [4.76, 4.29, 22.36], [1.58, 1.09, 22.41], [7.75, 3.77, 22.75], [2.42, 3.5, 24.32], [7.74, 1.4, 24.6], [5.37, 3.0, 24.82], [3.07, 0.8, 25.09], [2.3, 6.85, 3.26], [4.68, 9.03, 3.68], [6.99, 7.41, 3.7], [9.31, 9.52, 4.01], [6.14, 5.02, 5.62], [8.46, 7.18, 5.92], [3.14, 5.55, 6.09], [5.48, 7.69, 6.37], [3.14, 7.96, 7.97], [4.61, 5.32, 8.34], [7.75, 8.5, 8.29], [1.61, 5.85, 8.66], [6.98, 6.04, 10.33], [1.65, 8.34, 10.54], [3.96, 6.61, 10.82], [6.39, 8.8, 11.01], [4.02, 9.01, 12.66], [8.92, 9.7, 13.12], [5.61, 6.54, 13.09], [4.31, 5.62, 15.3], [2.78, 8.18, 15.07], [7.1, 5.04, 15.65], [5.73, 7.84, 15.79], [7.98, 7.48, 17.32], [5.54, 5.34, 17.8], [3.24, 6.96, 17.7], [0.95, 4.8, 18.06], [4.11, 9.36, 19.65], [1.78, 7.2, 19.96], [7.1, 8.82, 20.12], [4.76, 6.68, 20.41], [7.12, 6.44, 22.02], [5.61, 9.09, 22.35], [2.43, 5.89, 22.41], [8.6, 8.57, 22.76], [3.26, 8.29, 24.31], [8.59, 6.2, 24.6], [6.22, 7.8, 24.82], [3.92, 5.6, 25.09], [3.18, 5.15, 13.03]]}, "run_times": ["search for forms and paths on the learned potential PET-MAD, 2 runs (143 atoms): 27 to 3,093 s each on 16 vCPUs (Intel Xeon).", "r²SCAN relaxations of forms, paths and saddles in the DFT code, 11 runs (143 atoms): 11 to 118 s each on one H100.", "force constants on the learned potential PET-MAD, from which DFT's optimiser starts, 7 runs (143 atoms): 34 to 187 s each on 8 vCPUs (AMD EPYC, Intel Xeon).", "search for forms and paths on the learned potential PET-MAD, 13 runs (95 to 143 atoms): 3 to 797 s each on 8 vCPUs (AMD EPYC, Intel Xeon).", "r²SCAN single point, with a search for lower electronic states, in the DFT code, 8 runs (95 to 143 atoms): 19 to 39 s each on one H100.", "PBEsol stresses of the perfect crystal, for its lattice, in the DFT code (6 atoms): 51 s on 16 vCPUs (AMD EPYC).", "PBEsol single point, with a search for lower electronic states, in the DFT code, 4 runs (95 to 143 atoms): 14 to 28 s each on one H100.", "RPBE stresses of the perfect crystal, for its lattice, in the DFT code (6 atoms): 49 s on 16 vCPUs (AMD EPYC).", "RPBE single point, with a search for lower electronic states, in the DFT code, 4 runs (95 to 143 atoms): 15 to 24 s each on one H100.", "r²SCAN single point, with a search for lower electronic states, in the DFT code (144 atoms): 30 s on one H200.", "PBEsol single point, with a search for lower electronic states, in the DFT code (144 atoms): 15 s on one H200.", "RPBE single point, with a search for lower electronic states, in the DFT code (144 atoms): 20 s on one H200.", "r²SCAN relaxations of forms, paths and saddles in the DFT code, 3 runs (95 atoms): 348 to 2,107 s each on 8 vCPUs (AMD EPYC 9755).", "r²SCAN single point, with a search for lower electronic states, in the DFT code (96 atoms): 247 s on 8 vCPUs (AMD EPYC).", "PBEsol single point, with a search for lower electronic states, in the DFT code (96 atoms): 120 s on 8 vCPUs (AMD EPYC).", "RPBE single point, with a search for lower electronic states, in the DFT code (96 atoms): 129 s on 8 vCPUs (AMD EPYC)."]}